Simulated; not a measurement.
{"formula": "RaReF6", "space_group": "R-3m", "property": "effective masses", "method": {"name": "r²SCAN without spin–orbit coupling or phonons, as the bare bands' conductivity masses, averaged over each edge's carriers at 300 K", "program": "The DFT code and BoltzTraP2 26.3.1"}, "notes": ["A carrier's mass is the harmonic mean over directions.", "The distance to the next band is the least at one k-point, among the states within 0.1 eV of the edge.", "A density-of-states mass is that of one band with both spins which would hold as many carriers.", "Spin–orbit coupling on its heavy atoms can change the masses markedly.", "The moments are held in their order, which a real crystal may have lost at 300 K. Another order, even of nearly the same energy, can halve or double a heavy mass.", "Coordinates of k are in the reciprocal axes of the conventional cell.", "The remaining notes are on the crystal's structure and ground state.", "Nearly all the compounds of Ra from which the hull is built are copies of like elements' compounds, so a missing competing phase is likelier than usual.", "With spin–orbit coupling a gap in r²SCAN is usually too narrow, so it needn't be nearer the real one than the gap without.", "The magnetic orders were compared without spin–orbit coupling, which is strong on Re, and can change which is lowest.", "r²SCAN can choose the wrong magnetic order, or give one to a crystal that really has none."], "caution": "Some of these results are doubtful; see the notes after them.", "values": {"electron_mass_mₑ": 15, "electron_masses_by_direction_mₑ": {"in the ab plane": 15, "along c": 16}, "electron_density_of_states_mass_mₑ": 10, "effective_density_of_conduction_states_at_300_K_per_cm3": 8.2e+20, "conduction_bottom_at": "zone-boundary point k = (0.5, 0.5, 0)", "distance_to_the_next_conduction_band_of_its_spin_eV": 0.02, "distance_to_the_conduction_bottom_of_the_other_spin_eV": 1.78, "hole_mass_mₑ": 35, "hole_masses_by_direction_mₑ": {"in the ab plane": 36, "along c": 34}, "hole_density_of_states_mass_mₑ": 26, "effective_density_of_valence_states_at_300_K_per_cm3": 3.4e+21, "valence_top_at": "zone-boundary point k = (0.5, 0, 0.5)", "distance_to_the_next_valence_band_of_its_spin_eV": 0.0, "distance_to_the_valence_top_of_the_other_spin_eV": "over 3"}, "structure": {"cell": {"a": 7.617, "c": 7.519}, "sites": [["Ra", "3a", 0, 0, 0], ["Re", "3b", 0, 0, 0.5], ["F", "18h", 0.1163, 0.8837, 0.6624]], "relaxed_in": "r²SCAN", "starting_structure": "a guess, made by putting other elements into another crystal's structure, with its cell estimated from like compounds, by learned potentials and a fit to DFT's volumes"}, "ground_state": {"method": "r²SCAN", "program": "dft", "energy_above_hull_meV_per_atom": 0, "magnetic_order": "ferromagnetic", "kind_of_order_is_decided_in_this_method": false}, "notes_on_the_results": {"notes": ["Holes, whose edge lies at the zone-boundary point k = (0.5, 0, 0.5): 36.3 mₑ in the ab plane and 33.7 along c, with a harmonic mean of 35.4. Their density-of-states mass, that of one band with both spins which would hold as many carriers as all their valleys do, is 26.2 mₑ. At the edge's own wavevector, the next band of its spin lies 0.04 eV lower. Among the states within 0.1 eV of the edge, that vertical distance falls to zero. The other spin's edge lies about 3.40 eV lower.", "The remaining notes are on the crystal's structure and ground state.", "The magnetic order is undecided, since the lowest states are too close to rank with confidence.", "The gap depends on the order: in r²SCAN and on the same k-points, another state, with opposed spins and no net moment, has a gap that is 0.08 eV wider.", "Without a U, the gap in r²SCAN of a compound with moments on an open d shell can be several times too narrow."], "on_the_method": {"known_error": "We have no test on magnets or on bands as narrow as its electrons' and holes', whose masses depend strongly on the functional, and whose real carriers often hop as small polarons."}}, "run_times": {"this_property": ["r²SCAN single point with band energies, 4 runs (8 atoms, 432 k-points, spin-polarised): from 9 s (bands at 60 k-points) to 38 s (bands at 320 k-points) on 16 vCPUs (Intel Xeon), summing to 1.8 min.", "BoltzTraP2, band interpolation and Boltzmann transport (8 atoms, 6 bands, 180 irreducible k-points): 9 s on 4 vCPUs (Intel Xeon).", "Together these used 30 vCPU-minutes."]}}